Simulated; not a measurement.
{"reaction": "Sn(CH3)2(OH)2 + H2O → Sn(CH3)(OH)3 + CH4", "what": "Protolysis in the gas: the OH of H2O takes the place of CH3 on Sn, and that leaves with its H.", "about": "One reaction of two uncharged molecules in the gas. The first is a precursor for atomic layer or chemical vapour deposition, a fragment of one or the product of its earlier exchanges, and the other a co-reactant, etchant, by-product or radical that it may meet. Such reactions run where doses overlap, and are only analogues of those on a surface. The reaction was listed by rule, so the same pair may react faster in another way, and its molecules may never have been made. Each is taken as a monomer, though some, such as BH3 and many of Al's, dimerise. Formulas show which atoms are joined, and no multiple bonds.", "method": {"program": "PySCF 2.15.1, in Gaussian basis sets with density fitting. Elements beyond Kr have scalar-relativistic core potentials, and lighter ones no relativity.", "search": "The learned potential OrbMol-v2 searched each molecule's shapes, conformers and spins. It sought the path from random guesses with the bonds half made, and by drawing the free molecules together, and followed each saddle down on both sides. Isomers of one complex are taken to interconvert freely.", "structures": "The lowest few forms of each molecule and the lowest path's saddles were relaxed in ωB97X-D3(BJ), in def2-TZVP with def2-SVP on C and H. So were that path's intermediates, and the reactants' complex and the deepest one where the potential binds them by over 34 kJ/mol, in one whole spin. That functional also gave the harmonic vibrations (by finite differences), the dipoles, the Mayer bond orders and the Hirshfeld charges, whose free atoms are spherical, spin-restricted Hartree–Fock ones.", "energies": "Single points on those structures in def2-TZVPD, with no counterpoise correction. ωB97M-V is the main method, and each molecule has the spin that is lowest in it. Open shells are unrestricted, and so is a singlet saddle, pair's complex or molecule with a partly filled d shell, where ωB97X-D3(BJ) finds that lower. Those states were tested for stability only in that functional, from which the others start. The d⁰ molecules of Cr, Ru and Os were tested too, unless a doubt says otherwise, but are taken as open shells only where all four functionals prefer that by 8 kJ/mol or more, since exact exchange favours it. Other singlet molecules are restricted and untested. r²SCAN has no exact exchange, and usually puts barriers too low. Spin–orbit coupling is left out, but for the levels of free O, OH and halogen atoms, which are from separate first-order PBE0 runs in our DFT code.", "CCSD(T)": "On restricted Hartree–Fock orbitals with a frozen core, in def2-TZVPP, plus MP2's change on going to def2-QZVPP. It isn't extrapolated to a complete basis. Transition metals' outer s and p shells, and the d shells of Ga to Br and In to I, are correlated in these valence bases with no counterpoise correction, which overbinds their saddles and complexes (by up to 26 kJ/mol, or 39%, in a few tests in MP2).", "thermal_terms": "Ideal gases at 1 bar, of rigid rotors with unscaled harmonic vibrations, each in one conformer. The entropy of modes under about 100 cm⁻¹ is damped by Grimme's formula. All the methods share these terms.", "rates": "Transition-state theory from the free reactants over each saddle, with Eckart's tunnelling. That is in series with their meeting, as hard spheres 5 Å across, and with the products' parting, by detailed balance with such a meeting (or for a single product, with its falling apart at kT/h). They're forward rates, in the limit of high pressure, with any complex in a steady state. An error of 10 kJ/mol changes one eightfold at 300 °C. The shared entropies' error can be tenfold too, and isn't in the spread."}, "known_errors": ["Against measurements on small molecules, ωB97M-V missed three of our five marks. Its reaction enthalpies are off by 7 kJ/mol on average (8%) in 27 cases with no transition metal, which passed, and by 20 (24%) in 14 with one, which missed. Its 16 rates of abstraction are off threefold on average, which passed. Its 12 other rates are off twentyfold, and their changes between like cases by 106%, which missed. The worst are its only two of transition metals: Ti(NMe2)4 with NH3 is ten million times too slow, for no known reason, and Fe(CO)4 with H2, which changes spin, 20,000 times too fast. Its 20 activation energies are off by 7 kJ/mol (42%), which missed. In that order CCSD(T), which lacks that Ti case, is off by 6%, 16%, elevenfold, eightfold and 21%. Four more cases have no calculated rate. Nearly all the rates are of silanes and germanes, and none is of Mo, W, Ru, Rh or Ir, nor of an exchange between centres, a silylation, an addition to an oxo or a transfer of O.", "In 47 random cases with a rate, most of them small, a separate search from other random starts gave one over ten times higher in 1 (2%), by 300,000 times, and over ten times lower in 2.", "DFT refines only the potential's lowest saddle for a stage, unless that fails. "], "molecules": {"Sn(CH3)2(OH)2": {"spin": "singlet", "reacting_bonds": ["Sn–C 2.11 Å, order 1.05"], "charges_e": ["Sn +0.66"], "dipole_D": 1.39, "symmetry_number": 2}, "H2O": {"spin": "singlet", "reacting_bonds": ["H–O 0.96 Å, order 1.00"], "dipole_D": 2.05, "symmetry_number": 2}, "Sn(CH3)(OH)3": {"spin": "singlet", "reacting_bonds": ["Sn–O 1.96 Å, order 0.96"], "charges_e": ["Sn +0.74"], "dipole_D": 0.29, "symmetry_number": 3}, "CH4": {"spin": "singlet", "reacting_bonds": ["H–C 1.10 Å, order 1.00"], "dipole_D": 0.0, "symmetry_number": 12}}, "reaction_enthalpy_at_298_K_kJ_mol": {"ωB97M-V": -46.8, "PW6B95-D3(BJ)": -49.5, "PBE0-D3(BJ)": -43.2, "r²SCAN-D4": -53.4, "CCSD(T)": -45.7, "range": "10.2 kJ/mol, 21% of their mean size", "signs": "agree"}, "of_which_zero_point_kJ_mol": 1.5, "reaction_entropy_at_298_K_J_mol_K": -15.5, "ωB97M-V_reaction_free_energy_at_1_bar_kJ_mol": {"100 °C": -41.2, "200 °C": -39.7, "300 °C": -38.3, "400 °C": -36.8}, "paths": [{"whole_spin": "singlet", "tries": 208, "path": "The lowest found. A lower one may exist.", "stages": [{"saddle_between": "the reactants' complex and the products' complex, by descents on the potential, whose saddle is like this one", "imaginary_mode_cm-1": "1426i", "enthalpy_over_the_free_reactants_at_298_K_kJ_mol": {"ωB97M-V": 123.8, "PW6B95-D3(BJ)": 124.3, "PBE0-D3(BJ)": 116.2, "r²SCAN-D4": 100.4, "CCSD(T)": 127.7, "range": "27.3 kJ/mol, 23% of their mean size", "signs": "agree"}, "of_which_zero_point_kJ_mol": -1.0, "entropy_at_298_K_J_mol_K": -163.5, "parting": ["Sn–C 2.42 Å, order 0.56", "H–O 1.27 Å, order 0.41"], "forming": ["Sn–O 2.15 Å, order 0.56", "H–C 1.37 Å, order 0.49"], "charge_on_the_first_reactants_atoms_e": 0.06, "structure_Å": "Sn 0.00 0.00 0.00; C 1.83 -1.40 -0.76; H 2.08 -1.65 0.28; H 2.51 -0.62 -1.12; H 2.04 -2.31 -1.34; C -1.14 -0.74 1.60; H -0.97 -0.13 2.49; H -2.20 -0.72 1.32; H -0.85 -1.78 1.80; O -0.64 1.39 -1.24; H -0.36 2.26 -0.95; O 1.38 1.07 0.93; H 2.09 1.40 0.37; O -0.67 -1.39 -1.50; H -0.94 -0.93 -2.31; H 0.58 -1.49 -1.32"}], "lowest_complexes_found": [{"what": "the reactants' complex", "enthalpy_over_the_free_reactants_at_298_K_kJ_mol": {"ωB97M-V": -33.3, "PW6B95-D3(BJ)": -31.4, "PBE0-D3(BJ)": -33.2, "r²SCAN-D4": -35.1, "range": "3.7 kJ/mol, 11% of their mean size", "signs": "agree"}, "entropy_at_298_K_J_mol_K": -132.3, "parting": ["Sn–C 2.11 Å, order 1.07", "H–O 0.98 Å, order 0.95"], "forming": ["Sn–O 3.21 Å, order 0.07", "H–C 3.47 Å, order 0.00"], "charge_on_the_first_reactants_atoms_e": 0.01}]}], "rates": {"°C": [100, 200, 300, 400], "log10_rate_constant_cm3_per_molecule_and_s": {"ωB97M-V": [-31.5, -28.0, -25.5, -23.8], "PW6B95-D3(BJ)": [-31.6, -28.0, -25.6, -23.8], "PBE0-D3(BJ)": [-30.5, -27.1, -24.9, -23.2], "r²SCAN-D4": [-28.3, -25.4, -23.4, -22.0], "CCSD(T)": [-32.1, -28.4, -25.9, -24.1], "range": [3.8, 3.0, 2.5, 2.1]}, "ωB97M-V_log10_chance_per_collision": [-22.3, -18.8, -16.4, -14.7], "ωB97M-V_limited_at_300_°C_by": "a saddle", "ωB97M-V_tunnelling_factor_at_the_highest_saddle": [5.4, 2.5, 1.8, 1.5]}, "run_times": ["search over shapes, conformers and spins, with the learned potential OrbMol-v2, 4 runs (3 to 13 atoms): 9 to 56 s each on 4 vCPUs (AMD EPYC, Intel Xeon).", "ωB97X-D3(BJ) relaxations and vibrations, and single points in four functionals, in PySCF, 2 runs (11 to 13 atoms): 270 to 301 s each on 8 vCPUs (AMD EPYC).", "ωB97X-D3(BJ) relaxations and vibrations, and single points in four functionals, in PySCF, 2 runs (3 to 5 atoms): 15 to 18 s each on 4 vCPUs (AMD EPYC).", "search for a reaction's path, with the learned potential OrbMol-v2, 2 runs (16 atoms): 584 to 657 s each on 16 vCPUs (AMD EPYC).", "ωB97X-D3(BJ) saddle search and vibrations, and single points in four functionals, in PySCF (16 atoms): 633 s on 8 vCPUs (AMD EPYC).", "ωB97X-D3(BJ) relaxation of a complex, its vibrations, and single points in four functionals, in PySCF (16 atoms): 835 s on 8 vCPUs (AMD EPYC).", "CCSD(T) in a triple-zeta basis, and MP2 in that and a quadruple-zeta one, in PySCF, 3 runs (11 to 16 atoms): 553 to 1,491 s each on 16 vCPUs (AMD EPYC).", "CCSD(T) in a triple-zeta basis, and MP2 in that and a quadruple-zeta one, in PySCF, 2 runs (3 to 5 atoms): 5 to 7 s each on 4 vCPUs (AMD EPYC)."]}